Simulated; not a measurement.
{"formula": "Ac3PtO6", "space_group": "P2/m", "property": "effective masses", "method": {"name": "r²SCAN without spin–orbit coupling or phonons, as the bare bands' conductivity masses, averaged over each edge's carriers at 300 K", "program": "The DFT code and BoltzTraP2 26.3.1"}, "notes": ["A carrier's mass is the harmonic mean over directions.", "The distance to the next band is the least at one k-point, among the states within 0.1 eV of the edge.", "Spin–orbit coupling on its heavy atoms can change the masses markedly.", "The moments are held in their order, which a real crystal may have lost at 300 K. Another order, even of nearly the same energy, can halve or double a heavy mass.", "The remaining notes are on the crystal's structure and ground state.", "The magnetic orders were compared without spin–orbit coupling, which is strong on Pt, and can change which is lowest.", "r²SCAN can choose the wrong magnetic order, or give one to a crystal that really has none."], "caution": "Some of these results are doubtful; see the notes after them.", "values": {"electron_mass_mₑ": 6.4, "electron_masses_by_direction_mₑ": {"at 5° from c": 3.9, "along b": 6.7, "at 5° from the normal to the bc plane": 16}, "electron_density_of_states_mass_mₑ": 7.7, "effective_density_of_conduction_states_at_300_K_per_cm3": 5.3e+20, "distance_to_the_next_conduction_band_of_its_spin_eV": 2.38, "hole_mass_mₑ": 4.3, "hole_masses_by_direction_mₑ": {"along b": 2.7, "at 4° from a": 3.6, "at 4° from the normal to the ab plane": 21}, "hole_density_of_states_mass_mₑ": 5.4, "effective_density_of_valence_states_at_300_K_per_cm3": 3.2e+20, "distance_to_the_next_valence_band_of_its_spin_eV": 0.0}, "structure": {"cell": {"a": 4.193, "b": 5.818, "c": 7.116, "beta": 103.83}, "sites": [["Pt", "1a", 0, 0, 0], ["Ac", "1c", 0, 0, 0.5], ["Ac", "2n", 0.3833, 0.5, 0.2201], ["O", "2l", 0.5, 0.2538, 0.5], ["O", "4o", 0.1346, 0.2448, 0.8399]], "relaxed_in": "r²SCAN", "starting_structure": "a guess, made by putting other elements into another crystal's structure, and relaxing or resizing it with learned potentials"}, "ground_state": {"method": "r²SCAN", "program": "dft", "energy_above_hull_meV_per_atom": 0, "magnetic_order": "antiferromagnetic"}, "notes_on_the_results": {"notes": ["The gap of these bands, 0.35 eV, is well under HSE06's, 1.57, but HSE06 can overstate the gaps of such compounds, so either may be the nearer.", "The real crystal may be a metal, without these band edges.", "The magnetic cell is twice as large as the crystal's primitive cell. That folds the bands, so the next band can be the same one, brought from another wavevector.", "The remaining notes are on the crystal's structure and ground state.", "Without a U, the gap in r²SCAN of a compound with moments on an open d shell can be several times too narrow."], "on_the_method": {"known_error": "We have no test on magnets or on bands as narrow as its electrons' and holes', whose masses depend strongly on the functional, and whose real carriers often hop as small polarons."}}, "run_times": {"this_property": ["r²SCAN single point with band energies, 5 runs (20 atoms, 112 k-points, spin-polarised): from 44 s (bands at 1 k-point) to 3.8 min (bands at 320 k-points) on 16 vCPUs, summing to 9.7 min.", "BoltzTraP2, band interpolation and Boltzmann transport (20 atoms, 12 bands, 307 irreducible k-points): 5 s on 4 vCPUs (AMD EPYC).", "Together these used 2.6 vCPU-hours."]}}